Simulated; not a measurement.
{"series": "Pairs of Ga on a site of In with a defect on a site of In in bixbyite In2O3, at the charge +3", "what_changes": "the partner", "about": "These values are gathered from the members' own records, and the series may have further members that aren't given here. A pair of members is compared in the methods that have both. The methods disagree on it if two put it in opposite orders, each by more than any stated margin, and it's otherwise too close to tell if one is within that margin. Signs are counted likewise. A percentage is null where the mean size is within the margin. Agreement between methods doesn't show that they're right.", "quantities": [{"quantity": "the relaxation volume with the Fermi level tied to the conduction band's edge, in Å³", "methods_and_checks": ["Plane-wave PAW DFT, from supercells' stresses, with each method on its own lattice. Against measurements, and as a share of their mean size, HSE06 missed the volumes of 12 dopants in Si, Ge, GaAs and diamond by 20% on average, the pressure shifts of 16 levels in Si, Ge, GaAs and InP by 19%, and the traceless dipoles of 6 defects in Si and diamond by 26%, with every clear sign right. Most of those levels' shifts are largely the band's own. No other host was checked, and so no oxide or nitride."], "members": [{"member": "Mo on a site of In", "note": "This volume probably depends on the supercell.", "HSE06": 12.1, "DD-r²SCAN": 11.0, "r²SCAN": 10.4}, {"member": "W on a site of In", "note": "This volume probably depends on the supercell.", "HSE06": 10.7, "DD-r²SCAN": 9.8, "r²SCAN": 9.2}], "agreement": {"margin": 0.7, "all methods": {"on_each_member's_sign": {"agree": 2, "disagree": 0}, "on_each_pair's_order": {"agree": 1, "disagree": 0}}, "DD-r²SCAN against HSE06": {"on_each_member's_sign": {"agree": 2, "disagree": 0}, "on_each_pair's_order": {"agree": 1, "disagree": 0}, "mean_difference": -1.0, "mean_absolute_difference_as_percent_of_the_mean_size": 8.8, "mean_absolute_difference_in_changes_between_members_as_percent_of_their_mean_size": 14.3}, "r²SCAN against HSE06": {"on_each_member's_sign": {"agree": 2, "disagree": 0}, "on_each_pair's_order": {"agree": 1, "disagree": 0}, "mean_difference": -1.6, "mean_absolute_difference_as_percent_of_the_mean_size": 14.0, "mean_absolute_difference_in_changes_between_members_as_percent_of_their_mean_size": 14.3}}}]}